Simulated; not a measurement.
{"material": "P-4m2 CdZnTe₂(100) [zincblende (110)] on I4₁/a HfGeO₄(112)", "family": "junctions of semiconductors and insulators", "design": {"substrate": "HfGeO4", "film": "CdZnTe2", "fit": 1}, "method": "One abrupt interface between two stoichiometric slabs in vacuum, at 0 K, with the film strained to the substrate. Indices are on the axes of each space group's standard setting. Each crystal was relaxed beforehand in r²SCAN+rVV10 in VASP. The learned potential PET-MAD ranked its faces and endings, and with D3 chose the arrangement, and but for magnetic metals and some other magnets set the film's thinning and inner displacements and each slab's far face, which DFT holds as they are. r²SCAN+rVV10 in our DFT code (PAW, 480 eV, dipole correction) relaxed up to 6 Å on each side of the interface, and the same atoms of each slab alone, for up to three pairs of endings. The values are those of the pair with the highest work of separation less the cost of its two cuts, which is the potential's less what the bare slabs gain in DFT. Band edges are those of the unstrained bulk crystals in HSE06, plus any spin–orbit shift from r²SCAN in VASP, lined up by the atoms' potentials in each slab's middle, and followed to the interface along any field there.", "check_against_measurements": {"summary": "The valence offsets were compared with published measurements on 103 pairs, whatever face was measured, and the conduction offsets on 40, many of them derived from measured gaps. They were 0.91 and 0.93 eV off (root mean square). Half of the valence offsets were within 0.38 eV, but 19 missed by over 1 eV, and the worst by 3.9 eV. Sorted afterwards, those with a face that is said to be made neutral by a partly filled plane, or with a warning of a field, did no better than predicting no change, and those with a gap of over 6 eV were about 1.2 eV off. The work and the dipole are unchecked. About a fifth of the library was added after this comparison: most of its magnets, ordered alloys and semimetals, every crystal of over 24 atoms, and those with Pr, Nd or a noble gas.", "properties": {"valence offset": {"bar": "missed, with a mean error in a change of 0.92 eV, against a bar of 0.35 and 1.76 for predicting no change", "least_change_taken_as_resolved": "0.95 eV"}, "conduction offset": {"bar": "missed, with a mean error in a change of 0.70 eV, against a bar of 0.35 and 1.42 for predicting no change", "least_change_taken_as_resolved": "0.95 eV"}}}, "known_limit": "Our DFT code often warns that a k-mesh, which is shifted off Γ, lacks the crystal's symmetry. For 107 bulk crystals with that warning, the HSE06 gaps were within 0.1 eV of VASP's. Its effect on the slabs is untested.", "warnings": ["Under this face, CdZnTe₂'s ordered cell has planes with unlike shares of Cd and Zn, where a random alloy's are alike. So its bare levels and the values belong to this ordering and ending, and needn't be the alloy's.", "CdZnTe₂ is a small ordered cell, which stands for a crystal whose mixed atoms are usually disordered. Its gap and band edges may differ from a random one's by a few tenths of an eV.", "Nothing tests how far the two crystals would react in time, or whether this interface could be grown. Other faces, endings or oxygen contents can give very different values."], "substrate": {"formula": "HfGeO4", "space_group": "I4_1/a", "lattice_lengths_A": [4.846, 4.846, 10.453], "face": "(112)", "cells_in_the_ending": 1, "outer_planes_before_relaxing": "O, O₂ at 0.4 Å, Hf₂Ge₂O at 1.1 Å, O at 1.3 Å", "on_the_relaxed_bare_face": "each element's outermost atom lies at a depth of 0.0 Å for O, 1.0 Å for Ge and 1.0 Å for Hf", "hse06_gap_eV": 6.24, "r2scan_rvv10_gap_without_spin_orbit_coupling_eV": 5.04, "spin_orbit_coupling_included": true, "bare_ionisation_energy_eV": 8.73, "bare_electron_affinity_eV": 2.49}, "film": {"formula": "CdZnTe2", "space_group": "P-4m2", "lattice_lengths_A": [4.431, 4.431, 6.381], "face": "(100)", "cells_in_the_ending": 1, "outer_planes_before_relaxing": "ZnTe, CdTe at 2.2 Å", "on_the_relaxed_bare_face": "each element's outermost atom lies at a depth of 0.0 Å for Te, 0.8 Å for Zn and 2.3 Å for Cd", "note": "The lattice lengths are the unstrained crystal's, and the bare levels the strained film's.", "hse06_gap_eV": 1.53, "r2scan_rvv10_gap_without_spin_orbit_coupling_eV": 1.36, "spin_orbit_coupling_included": true, "bare_ionisation_energy_eV": 5.43, "bare_electron_affinity_eV": 3.9}, "fit": "3 cells of CdZnTe₂(100) on 2 of HfGeO₄(112), with [001] along [11-1], in 85.7 Å² and 228 atoms; the film is strained by +3.1% and −2.1% in the plane and +0.2% along its normal", "values": {"valence_offset_eV": 2.52, "conduction_offset_eV": -2.2, "work_of_separation_J_per_m2": 0.81, "shortest_distance_across_A": 1.89, "interface_dipole_eV": -0.78, "alignment": "straddling (type I), with the lower conduction edge in CdZnTe₂ and the higher valence edge in CdZnTe₂"}, "standard_errors": {}, "definitions": {"valence_offset_eV": "The film's valence edge less the substrate's.", "conduction_offset_eV": "The film's conduction edge less the substrate's.", "work_of_separation_J_per_m2": "The energy to part the interface into two relaxed slabs, with the film still strained.", "shortest_distance_across_A": "The shortest distance between an atom of the substrate and one of the film.", "interface_dipole_eV": "How far joining raises the film's levels against the substrate's, from where a common vacuum level puts them."}, "search": ["the learned potential PET-MAD, with D3's dispersion, relaxed 32 placings of 2 pairs of endings, and has a work of separation of 0.76 J/m² for this one", "HfGeO₄ ends, before relaxing and in one cell of its face, in O, O₂ at 0.4 Å, Hf₂Ge₂O at 1.1 Å, O at 1.3 Å", "CdZnTe₂ ends, before relaxing and in one cell of its face, in ZnTe, CdTe at 2.2 Å", "CdZnTe₂'s indices are on its ordered cell's axes, and its (100) is the (110) face of its parent zincblende"], "other_endings": ["in the same DFT with CdZnTe₂ ending in CdTe, ZnTe at 2.2 Å, which ranks 0.11 J/m² behind: valence offset +2.93 eV, conduction offset −1.79 eV, dipole −0.51 eV and work of separation 0.70 J/m², with a bare ionisation energy of 5.30 eV for CdZnTe₂ and Cd–O nearest across (its joined cell's furthest atom, of O, moved 0.50 Å)"], "bonding": "shortest distance across 1.89 Å (Zn–O, the film's atom first); contacts within 1.17 times their covalent radii and 0.7 Å of both atoms' shortest: Zn–O 3.5 per nm² at 1.89–1.99 Å, Te–Ge 2.3 per nm² at 2.65–2.82 Å, Te–Hf 1.2 per nm² at 3.07 Å", "structure": {"cell_A": [[6.249, 0.0, 0.0], [0.0, 13.705, 0.0], [0.0, 0.0, 56.0]], "symbols": "O O O O Hf Hf Ge Ge O O O O O O O O Hf Hf Ge Ge O O O O O O O O Hf Hf Ge Ge O O O O O O O O Hf Hf Ge Ge O O O O O O O O Hf Hf Ge Ge O O O O O O O O Hf Hf Ge Ge O O O O O O O O Hf Hf Ge Ge O O O O O O O O Hf Hf Ge Ge O O O O O O O O Hf Hf Ge Ge O O O O O O O O Hf Hf Ge Ge O O O O O O O O Hf Hf Ge Ge O O O O O O O O Hf Hf Ge Ge O O O O O O O O Hf Hf Ge Ge O O O O O O O O Hf Hf Ge Ge O O O O Cd Te Zn Te Cd Te Zn Te Cd Te Zn Te Cd Te Zn Te Cd Te Zn Te Cd Te Zn Te Cd Te Zn Te Cd Te Zn Te Cd Te Zn Te Cd Te Zn Te Cd Te Zn Te Cd Te Zn Te Cd Te Zn Te Cd Te Zn Te Cd Te Zn Te", "substrate_atoms": 168, "positions_from_the_learned_potential_A": [[2.7, 5.78, 7.43], [2.47, 1.77, 7.88], [4.71, 3.28, 7.7], [5.19, 0.23, 8.06], [4.27, 5.14, 8.48], [1.33, 13.59, 8.55], [4.27, 1.76, 8.43], [1.38, 3.24, 8.63], [0.43, 4.76, 8.41], [0.53, 1.87, 9.29], [2.75, 3.93, 9.45], [3.03, 6.62, 9.71], [4.4, 2.03, 10.22], [4.7, 4.81, 10.58], [0.51, 6.57, 10.57], [0.87, 3.6, 11.2], [6.18, 1.69, 11.36], [3.12, 3.42, 11.42], [6.22, 5.1, 11.41], [3.1, 0.02, 11.43], [2.16, 1.51, 11.61], [2.57, 5.35, 12.16], [4.66, 0.34, 12.2], [4.88, 3.1, 12.53], [0.09, 5.47, 13.14], [0.31, 1.39, 13.47], [2.4, 3.23, 13.52], [2.76, 0.2, 14.07], [1.86, 5.14, 14.27], [4.98, -0.0, 14.27], [1.86, 1.71, 14.27], [4.98, 3.43, 14.27], [4.08, 4.94, 14.47], [4.44, 1.91, 15.01], [0.29, 3.75, 15.06], [0.51, 6.53, 15.39], [1.97, 2.04, 16.01], [2.19, 4.81, 16.34], [4.28, 6.65, 16.39], [4.64, 3.63, 16.93], [3.74, 1.71, 17.13], [0.61, 3.43, 17.13], [3.74, 5.14, 17.13], [0.61, -0.0, 17.13], [5.96, 1.51, 17.33], [0.07, 5.34, 17.88], [2.17, 0.33, 17.92], [2.38, 3.1, 18.26], [3.85, 5.47, 18.87], [4.07, 1.39, 19.21], [6.16, 3.23, 19.25], [0.27, 0.2, 19.8], [5.62, 5.14, 20.0], [2.49, -0.0, 20.0], [5.62, 1.71, 20.0], [2.49, 3.43, 20.0], [1.59, 4.94, 20.2], [1.95, 1.91, 20.74], [4.04, 3.75, 20.79], [4.26, 6.53, 21.12], [5.74, 2.04, 21.75], [5.94, 4.79, 22.1], [1.79, 6.63, 22.14], [2.17, 3.64, 22.72], [1.27, 1.73, 22.9], [4.38, 3.44, 22.9], [1.23, 5.13, 22.9], [4.39, 0.04, 22.84], [3.49, 1.54, 23.09], [3.82, 5.37, 23.73], [5.93, 0.36, 23.66], [6.13, 3.11, 24.08], [1.31, 5.42, 24.64], [1.67, 1.3, 24.99], [3.66, 3.22, 25.21], [4.08, 0.14, 25.64], [3.02, 5.24, 25.82], [0.06, 0.01, 25.68], [3.17, 1.66, 25.91], [6.2, 3.45, 25.85], [5.3, 5.0, 26.09], [5.81, 1.86, 26.53], [1.51, 3.81, 26.69], [1.5, 6.6, 26.92], [2.7, 12.64, 7.43], [2.47, 8.62, 7.88], [4.71, 10.13, 7.7], [5.19, 7.08, 8.06], [4.27, 12.0, 8.48], [1.33, 6.74, 8.55], [4.27, 8.61, 8.43], [1.38, 10.1, 8.63], [0.43, 11.62, 8.41], [0.53, 8.72, 9.29], [2.75, 10.78, 9.45], [3.03, 13.47, 9.71], [4.4, 8.88, 10.22], [4.7, 11.66, 10.58], [0.51, 13.42, 10.57], [0.87, 10.45, 11.2], [6.18, 8.54, 11.36], [3.12, 10.28, 11.42], [6.22, 11.95, 11.41], [3.1, 6.87, 11.43], [2.16, 8.36, 11.61], [2.57, 12.2, 12.16], [4.66, 7.19, 12.2], [4.88, 9.95, 12.53], [0.09, 12.32, 13.14], [0.31, 8.24, 13.47], [2.4, 10.08, 13.52], [2.76, 7.05, 14.07], [1.86, 11.99, 14.27], [4.98, 6.85, 14.27], [1.86, 8.57, 14.27], [4.98, 10.28, 14.27], [4.08, 11.79, 14.47], [4.44, 8.77, 15.01], [0.29, 10.61, 15.06], [0.51, 13.38, 15.39], [1.97, 8.89, 16.01], [2.19, 11.67, 16.34], [4.28, 13.51, 16.39], [4.64, 10.48, 16.93], [3.74, 8.57, 17.13], [0.61, 10.28, 17.13], [3.74, 11.99, 17.13], [0.61, 6.85, 17.13], [5.96, 8.37, 17.33], [0.07, 12.19, 17.88], [2.17, 7.18, 17.92], [2.38, 9.95, 18.26], [3.85, 12.32, 18.87], [4.07, 8.24, 19.21], [6.16, 10.08, 19.25], [0.27, 7.05, 19.8], [5.62, 11.99, 20.0], [2.49, 6.85, 20.0], [5.62, 8.57, 20.0], [2.49, 10.28, 20.0], [1.59, 11.79, 20.2], [1.95, 8.77, 20.74], [4.04, 10.61, 20.79], [4.26, 13.38, 21.12], [5.73, 8.9, 21.72], [5.94, 11.67, 22.05], [1.8, 13.53, 22.1], [2.18, 10.48, 22.67], [1.24, 8.56, 22.84], [4.4, 10.25, 22.84], [1.26, 11.98, 22.76], [4.32, 6.84, 22.86], [3.47, 8.37, 23.02], [3.87, 12.22, 23.6], [5.87, 7.17, 23.63], [6.15, 9.95, 23.97], [1.34, 12.33, 24.48], [1.59, 8.11, 24.81], [3.8, 10.05, 24.98], [3.9, 7.19, 25.78], [3.08, 11.95, 25.56], [6.18, 6.94, 25.7], [2.91, 8.74, 25.82], [6.2, 10.24, 25.73], [5.38, 11.78, 26.13], [5.81, 8.76, 26.56], [1.69, 10.34, 26.16], [1.64, 12.93, 26.82], [5.52, 0.94, 47.88], [0.66, 3.23, 48.57], [1.89, 3.23, 46.26], [3.31, 0.94, 46.21], [5.06, 0.93, 44.0], [0.47, 3.22, 44.0], [1.92, 3.22, 41.78], [3.33, 0.94, 41.78], [5.06, 0.93, 39.56], [0.47, 3.22, 39.56], [1.92, 3.22, 37.34], [3.33, 0.94, 37.34], [5.06, 0.93, 35.12], [0.47, 3.22, 35.11], [1.98, 3.14, 32.94], [3.4, 0.9, 32.81], [5.09, 1.05, 30.46], [0.46, 3.26, 30.8], [1.83, 3.63, 28.62], [3.03, 1.29, 28.54], [5.52, 5.51, 47.88], [0.66, 7.8, 48.57], [1.89, 7.8, 46.26], [3.31, 5.51, 46.21], [5.06, 5.5, 44.0], [0.47, 7.79, 44.0], [1.92, 7.79, 41.78], [3.33, 5.5, 41.78], [5.06, 5.5, 39.56], [0.47, 7.79, 39.56], [1.92, 7.79, 37.34], [3.33, 5.5, 37.34], [5.06, 5.5, 35.12], [0.47, 7.79, 35.11], [1.96, 7.87, 32.94], [3.23, 5.51, 33.04], [5.15, 5.51, 31.08], [0.48, 7.76, 30.78], [1.89, 7.38, 28.63], [3.62, 5.49, 28.82], [5.52, 10.08, 47.88], [0.66, 12.36, 48.57], [1.89, 12.36, 46.26], [3.31, 10.08, 46.21], [5.06, 10.07, 44.0], [0.47, 12.36, 44.0], [1.92, 12.36, 41.78], [3.33, 10.07, 41.78], [5.06, 10.07, 39.56], [0.47, 12.36, 39.56], [1.92, 12.36, 37.34], [3.33, 10.07, 37.34], [5.06, 10.07, 35.12], [0.47, 12.36, 35.11], [1.91, 12.37, 32.87], [3.37, 10.12, 32.84], [5.05, 9.95, 30.52], [0.35, 12.35, 30.67], [1.85, 12.27, 28.57], [3.2, 9.82, 28.46]], "relaxed_positions_A": [[2.7, 5.78, 7.43], [2.47, 1.77, 7.88], [4.71, 3.28, 7.7], [5.19, 0.23, 8.06], [4.27, 5.14, 8.48], [1.33, 13.59, 8.55], [4.27, 1.76, 8.43], [1.38, 3.24, 8.63], [0.43, 4.76, 8.41], [0.53, 1.87, 9.29], [2.75, 3.93, 9.45], [3.03, 6.62, 9.71], [4.4, 2.03, 10.22], [4.7, 4.81, 10.58], [0.51, 6.57, 10.57], [0.87, 3.6, 11.2], [6.18, 1.69, 11.36], [3.12, 3.42, 11.42], [6.22, 5.1, 11.41], [3.1, 0.02, 11.43], [2.16, 1.51, 11.61], [2.57, 5.35, 12.16], [4.66, 0.34, 12.2], [4.88, 3.1, 12.53], [0.09, 5.47, 13.14], [0.31, 1.39, 13.47], [2.4, 3.23, 13.52], [2.76, 0.2, 14.07], [1.86, 5.14, 14.27], [4.98, 0.0, 14.27], [1.86, 1.71, 14.27], [4.98, 3.43, 14.27], [4.08, 4.94, 14.47], [4.44, 1.91, 15.01], [0.29, 3.75, 15.06], [0.51, 6.53, 15.39], [1.97, 2.04, 16.01], [2.19, 4.81, 16.34], [4.28, 6.65, 16.39], [4.64, 3.63, 16.93], [3.74, 1.71, 17.13], [0.61, 3.43, 17.13], [3.74, 5.14, 17.13], [0.61, 0.0, 17.13], [5.96, 1.51, 17.33], [0.07, 5.34, 17.88], [2.17, 0.33, 17.92], [2.38, 3.1, 18.26], [3.85, 5.47, 18.87], [4.07, 1.39, 19.21], [6.16, 3.23, 19.25], [0.27, 0.2, 19.8], [5.62, 5.14, 20.0], [2.49, 0.0, 20.0], [5.62, 1.71, 20.0], [2.49, 3.43, 20.0], [1.59, 4.94, 20.2], [1.95, 1.91, 20.74], [4.04, 3.75, 20.79], [4.26, 6.53, 21.12], [5.74, 2.04, 21.75], [5.93, 4.8, 22.09], [1.79, 6.63, 22.13], [2.16, 3.64, 22.7], [1.27, 1.73, 22.91], [4.38, 3.44, 22.92], [1.23, 5.13, 22.89], [4.39, 0.03, 22.85], [3.49, 1.53, 23.08], [3.82, 5.37, 23.71], [5.92, 0.35, 23.66], [6.13, 3.11, 24.07], [1.31, 5.43, 24.62], [1.66, 1.3, 24.99], [3.64, 3.23, 25.17], [4.07, 0.14, 25.62], [3.01, 5.24, 25.81], [0.04, 0.01, 25.7], [3.17, 1.67, 25.92], [6.2, 3.45, 25.85], [5.29, 4.99, 26.06], [5.78, 1.87, 26.53], [1.52, 3.8, 26.68], [1.48, 6.55, 26.93], [2.7, 12.64, 7.43], [2.47, 8.62, 7.88], [4.71, 10.13, 7.7], [5.19, 7.08, 8.06], [4.27, 12.0, 8.48], [1.33, 6.74, 8.55], [4.27, 8.61, 8.43], [1.38, 10.1, 8.63], [0.43, 11.62, 8.41], [0.53, 8.72, 9.29], [2.75, 10.78, 9.45], [3.03, 13.47, 9.71], [4.4, 8.88, 10.22], [4.7, 11.66, 10.58], [0.51, 13.42, 10.57], [0.87, 10.45, 11.2], [6.18, 8.54, 11.36], [3.12, 10.28, 11.42], [6.22, 11.95, 11.41], [3.1, 6.87, 11.43], [2.16, 8.36, 11.61], [2.57, 12.2, 12.16], [4.66, 7.19, 12.2], [4.88, 9.95, 12.53], [0.09, 12.32, 13.14], [0.31, 8.24, 13.47], [2.4, 10.08, 13.52], [2.76, 7.05, 14.07], [1.86, 11.99, 14.27], [4.98, 6.85, 14.27], [1.86, 8.57, 14.27], [4.98, 10.28, 14.27], [4.08, 11.79, 14.47], [4.44, 8.77, 15.01], [0.29, 10.61, 15.06], [0.51, 13.38, 15.39], [1.97, 8.89, 16.01], [2.19, 11.67, 16.34], [4.28, 13.51, 16.39], [4.64, 10.48, 16.93], [3.74, 8.57, 17.13], [0.61, 10.28, 17.13], [3.74, 11.99, 17.13], [0.61, 6.85, 17.13], [5.96, 8.37, 17.33], [0.07, 12.19, 17.88], [2.17, 7.18, 17.92], [2.38, 9.95, 18.26], [3.85, 12.32, 18.87], [4.07, 8.24, 19.21], [6.16, 10.08, 19.25], [0.27, 7.05, 19.8], [5.62, 11.99, 20.0], [2.49, 6.85, 20.0], [5.62, 8.57, 20.0], [2.49, 10.28, 20.0], [1.59, 11.79, 20.2], [1.95, 8.77, 20.74], [4.04, 10.61, 20.79], [4.26, 13.38, 21.12], [5.73, 8.9, 21.72], [5.94, 11.67, 22.04], [1.79, 13.53, 22.1], [2.17, 10.48, 22.66], [1.24, 8.56, 22.86], [4.39, 10.25, 22.85], [1.25, 11.99, 22.77], [4.32, 6.85, 22.86], [3.46, 8.37, 23.01], [3.85, 12.22, 23.59], [5.87, 7.17, 23.64], [6.14, 9.96, 23.97], [1.33, 12.34, 24.48], [1.59, 8.12, 24.84], [3.78, 10.06, 24.97], [3.89, 7.18, 25.76], [3.06, 11.97, 25.56], [6.18, 6.93, 25.71], [2.92, 8.75, 25.85], [6.2, 10.24, 25.74], [5.36, 11.78, 26.12], [5.8, 8.76, 26.55], [1.68, 10.36, 26.16], [1.63, 12.92, 26.83], [5.5, 0.94, 47.88], [0.64, 3.22, 48.57], [1.87, 3.22, 46.26], [3.29, 0.94, 46.21], [5.04, 0.93, 44.0], [0.45, 3.21, 44.0], [1.9, 3.21, 41.78], [3.31, 0.93, 41.78], [5.04, 0.93, 39.56], [0.45, 3.21, 39.56], [1.9, 3.21, 37.34], [3.31, 0.93, 37.34], [5.04, 0.93, 35.12], [0.45, 3.21, 35.12], [1.96, 3.1, 32.95], [3.4, 0.88, 32.78], [5.07, 1.05, 30.41], [0.45, 3.26, 30.81], [1.86, 3.66, 28.63], [2.99, 1.28, 28.53], [5.5, 5.51, 47.88], [0.64, 7.79, 48.57], [1.87, 7.79, 46.26], [3.29, 5.51, 46.21], [5.04, 5.5, 44.0], [0.45, 7.78, 44.0], [1.9, 7.78, 41.78], [3.31, 5.5, 41.78], [5.04, 5.5, 39.56], [0.45, 7.78, 39.56], [1.9, 7.78, 37.34], [3.31, 5.5, 37.34], [5.04, 5.5, 35.12], [0.45, 7.78, 35.12], [1.95, 7.88, 32.95], [3.18, 5.5, 33.07], [5.12, 5.49, 31.16], [0.46, 7.73, 30.79], [1.89, 7.26, 28.67], [3.71, 5.45, 28.79], [5.5, 10.07, 47.88], [0.64, 12.36, 48.57], [1.87, 12.36, 46.26], [3.29, 10.07, 46.21], [5.04, 10.06, 44.0], [0.45, 12.35, 44.0], [1.9, 12.35, 41.78], [3.31, 10.07, 41.78], [5.04, 10.06, 39.56], [0.45, 12.35, 39.56], [1.9, 12.35, 37.34], [3.31, 10.07, 37.34], [5.04, 10.06, 35.12], [0.45, 12.35, 35.12], [1.89, 12.37, 32.88], [3.36, 10.12, 32.83], [5.06, 9.95, 30.54], [0.34, 12.35, 30.64], [1.82, 12.12, 28.54], [3.18, 9.75, 28.47]], "largest_force_eV_per_A": 0.05}, "run_times": ["structure search with the learned potential PET-MAD and D3 (228 atoms): 641 s on 16 vCPUs (AMD EPYC).", "r²SCAN+rVV10 potentials and edges of a bulk crystal in our DFT code, 2 runs (4 to 12 atoms): 5 to 6 s each on 16 vCPUs (AMD EPYC).", "HSE06 band edges of a bulk crystal in our DFT code, 2 runs (4 to 12 atoms): 8 to 11 s each on 16 vCPUs (AMD EPYC).", "r²SCAN+rVV10 relaxation of a slab in our DFT code, 5 runs (60 to 228 atoms): 116 to 2,654 s each on 16 vCPUs (Intel Xeon).", "r²SCAN+rVV10 single point of a slab in our DFT code, 5 runs (60 to 228 atoms): 120 to 746 s each on 16 vCPUs (Intel Xeon)."]}